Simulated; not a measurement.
{"series": "Diffusion of Se along interfaces of Cu (fcc)", "what_changes": "the liner or cap", "about": "These values are gathered from the members' own records, and the series may have further members that aren't given here. A pair of members is compared in the methods that have both. The methods disagree on it if two put it in opposite orders, each by more than any stated margin, and it's otherwise too close to tell if one is within that margin. Signs are counted likewise. A percentage is null where the mean size is within the margin. Agreement between methods doesn't show that they're right.", "quantities": [{"quantity": "activation energy in the easiest direction, in eV", "methods_and_checks": ["r²SCAN forms and saddles in the DFT code, from a learned potential's search, with the other methods as single points on those structures, scaled to their own lattices. They're at 0 K, with one defect in a small periodic cell. Each activation energy counts from the lowest state in its own cell, so an interface that binds the mover can have a higher one than the crystal and still carry more. H, B, C, N and O were made to travel only as interstitials. Guests weren't tried inside the liner or cap. This sort missed its lab check, of activation energies along wires' interfaces. Differences between liners or caps were off by 0.39 eV, or 128% of their measured size. Real liners and caps are often amorphous, and ours are crystals."], "members": [{"member": "coincidence interface of Cu(111) with N-terminated TiN(111)", "note": "For Se in place of Cu, with one Cu vacancy, at the interface: at its highest point in either direction the two sides have sheared by 0.5 Å, which one defect couldn't do to a wide interface, so that barrier may depend on the cell's width.", "r²SCAN": 0.99, "PBEsol": 1.26, "RPBE": 0.48}, {"member": "coincidence interface of Cu(111) with N-terminated WC-type TaN(0001)", "r²SCAN": 1.25, "PBEsol": 1.3, "RPBE": 0.98}, {"member": "coincidence interface of Cu(111) with Ru(0001)", "note": "This cell has three times the area of our usual one for this interface, in which a defect can join its own image, so other movers' values in that one aren't strictly comparable.", "r²SCAN": 1.44, "PBEsol": 1.57, "RPBE": 1.27}, {"member": "coincidence interface of Cu(111) with Si-terminated 3C-SiC(111)", "note": "For Se in place of Cu, with one Cu vacancy, at the interface: in this narrow cell it can travel through its periodic image, by a closed row of displaced atoms or by leaving a part of itself behind, which is no lone defect's route. Such forms, and the hops whose proposed paths do so, were set aside. ", "r²SCAN": 2.22, "PBEsol": 2.08, "RPBE": 1.92}, {"member": "coincidence interface of Cu(111) with Ta-terminated WC-type TaN(0001)", "note": "For Se in place of Cu, with one Cu vacancy, at the interface: in this narrow cell it can travel through its periodic image, by a closed row of displaced atoms or by leaving a part of itself behind, which is no lone defect's route. Such forms, and the hops whose proposed paths do so, were set aside. ", "r²SCAN": 0.81, "PBEsol": 0.82, "RPBE": 0.75}, {"member": "coincidence interface of Cu(111) with Ti-terminated TiN(111)", "r²SCAN": 1.23, "PBEsol": 1.38, "RPBE": 1.17}, {"member": "coincidence interface of Cu(111) with bcc Ta(110)", "note": "For Se in place of Cu, with one Cu vacancy, at the interface: in this narrow cell it can travel through its periodic image, by a closed row of displaced atoms or by leaving a part of itself behind, which is no lone defect's route. Such forms, and the hops whose proposed paths do so, were set aside. ", "r²SCAN": 1.63, "PBEsol": 1.61, "RPBE": 1.4}, {"member": "coincidence interface of Cu(111) with β-Si3N4(0001)", "r²SCAN": 1.81, "PBEsol": 1.94, "RPBE": 1.52}], "agreement": {"margin": 0.05, "all methods": {"on_each_member's_sign": {"agree": 8, "disagree": 0}, "on_each_pair's_order": {"agree": 24, "disagree": 1, "too_close_to_tell": 3}}, "PBEsol against r²SCAN": {"on_each_member's_sign": {"agree": 8, "disagree": 0}, "on_each_pair's_order": {"agree": 25, "disagree": 0, "too_close_to_tell": 3}, "mean_difference": 0.0725, "mean_absolute_difference_as_percent_of_the_mean_size": 7.9, "mean_absolute_difference_in_changes_between_members_as_percent_of_their_mean_size": 27.1}, "RPBE against r²SCAN": {"on_each_member's_sign": {"agree": 8, "disagree": 0}, "on_each_pair's_order": {"agree": 26, "disagree": 1, "too_close_to_tell": 1}, "mean_difference": -0.236, "mean_absolute_difference_as_percent_of_the_mean_size": 16.6, "mean_absolute_difference_in_changes_between_members_as_percent_of_their_mean_size": 30.9}}}, {"quantity": "segregation energy of the lowest state, in eV (negative where it's bound)", "methods_and_checks": ["r²SCAN forms and saddles in the DFT code, from a learned potential's search, with the other methods as single points on those structures, scaled to their own lattices. They're at 0 K, with one defect in a small periodic cell. Each activation energy counts from the lowest state in its own cell, so an interface that binds the mover can have a higher one than the crystal and still carry more. H, B, C, N and O were made to travel only as interstitials. Guests weren't tried inside the liner or cap. This sort missed its lab check, of activation energies along wires' interfaces. Differences between liners or caps were off by 0.39 eV, or 128% of their measured size. Real liners and caps are often amorphous, and ours are crystals."], "members": [{"member": "coincidence interface of Cu(111) with N-terminated TiN(111)", "note": "For Se in place of Cu, with one Cu vacancy, at the interface: at its highest point in either direction the two sides have sheared by 0.5 Å, which one defect couldn't do to a wide interface, so that barrier may depend on the cell's width.", "r²SCAN": -0.1, "PBEsol": 0.06, "RPBE": -0.18}, {"member": "coincidence interface of Cu(111) with N-terminated WC-type TaN(0001)", "r²SCAN": 0.03, "PBEsol": 0.11, "RPBE": -0.11}, {"member": "coincidence interface of Cu(111) with Ru(0001)", "note": "This cell has three times the area of our usual one for this interface, in which a defect can join its own image, so other movers' values in that one aren't strictly comparable.", "r²SCAN": -0.42, "PBEsol": -0.43, "RPBE": -0.41}, {"member": "coincidence interface of Cu(111) with Si-terminated 3C-SiC(111)", "note": "For Se in place of Cu, with one Cu vacancy, at the interface: in this narrow cell it can travel through its periodic image, by a closed row of displaced atoms or by leaving a part of itself behind, which is no lone defect's route. Such forms, and the hops whose proposed paths do so, were set aside. ", "r²SCAN": -1.18, "PBEsol": -0.96, "RPBE": -1.06}, {"member": "coincidence interface of Cu(111) with Ta-terminated WC-type TaN(0001)", "note": "For Se in place of Cu, with one Cu vacancy, at the interface: in this narrow cell it can travel through its periodic image, by a closed row of displaced atoms or by leaving a part of itself behind, which is no lone defect's route. Such forms, and the hops whose proposed paths do so, were set aside. ", "r²SCAN": -0.65, "PBEsol": -0.45, "RPBE": -0.66}, {"member": "coincidence interface of Cu(111) with Ti-terminated TiN(111)", "r²SCAN": -0.78, "PBEsol": -0.78, "RPBE": -0.78}, {"member": "coincidence interface of Cu(111) with bcc Ta(110)", "note": "For Se in place of Cu, with one Cu vacancy, at the interface: in this narrow cell it can travel through its periodic image, by a closed row of displaced atoms or by leaving a part of itself behind, which is no lone defect's route. Such forms, and the hops whose proposed paths do so, were set aside. ", "r²SCAN": -1.03, "PBEsol": -0.78, "RPBE": -0.9}, {"member": "coincidence interface of Cu(111) with β-Si3N4(0001)", "r²SCAN": -0.88, "PBEsol": -0.79, "RPBE": -0.73}], "agreement": {"margin": 0.05, "all methods": {"on_each_member's_sign": {"agree": 6, "disagree": 2}, "on_each_pair's_order": {"agree": 23, "disagree": 0, "too_close_to_tell": 5}}, "PBEsol against r²SCAN": {"on_each_member's_sign": {"agree": 6, "disagree": 1, "too_close_to_tell": 1}, "on_each_pair's_order": {"agree": 23, "disagree": 0, "too_close_to_tell": 5}, "mean_difference": 0.124, "mean_absolute_difference_as_percent_of_the_mean_size": 19.9, "mean_absolute_difference_in_changes_between_members_as_percent_of_their_mean_size": 22.9}, "RPBE against r²SCAN": {"on_each_member's_sign": {"agree": 7, "disagree": 0, "too_close_to_tell": 1}, "on_each_pair's_order": {"agree": 27, "disagree": 0, "too_close_to_tell": 1}, "mean_difference": 0.0225, "mean_absolute_difference_as_percent_of_the_mean_size": 12.6, "mean_absolute_difference_in_changes_between_members_as_percent_of_their_mean_size": 23.8}}}, {"quantity": "activation energy in the easiest direction less the perfect crystal's, in eV", "methods_and_checks": ["r²SCAN forms and saddles in the DFT code, from a learned potential's search, with the other methods as single points on those structures, scaled to their own lattices. They're at 0 K, with one defect in a small periodic cell. Each activation energy counts from the lowest state in its own cell, so an interface that binds the mover can have a higher one than the crystal and still carry more. H, B, C, N and O were made to travel only as interstitials. Guests weren't tried inside the liner or cap. This sort missed its lab check, of activation energies along wires' interfaces. Differences between liners or caps were off by 0.39 eV, or 128% of their measured size. Real liners and caps are often amorphous, and ours are crystals."], "members": [{"member": "coincidence interface of Cu(111) with N-terminated TiN(111)", "note": "For Se in place of Cu, with one Cu vacancy, at the interface: at its highest point in either direction the two sides have sheared by 0.5 Å, which one defect couldn't do to a wide interface, so that barrier may depend on the cell's width.", "r²SCAN": -0.6, "PBEsol": -0.48, "RPBE": -0.91}, {"member": "coincidence interface of Cu(111) with N-terminated WC-type TaN(0001)", "r²SCAN": -0.33, "PBEsol": -0.44, "RPBE": -0.41}, {"member": "coincidence interface of Cu(111) with Ru(0001)", "note": "This cell has three times the area of our usual one for this interface, in which a defect can join its own image, so other movers' values in that one aren't strictly comparable.", "r²SCAN": -0.15, "PBEsol": -0.17, "RPBE": -0.12}, {"member": "coincidence interface of Cu(111) with Si-terminated 3C-SiC(111)", "note": "For Se in place of Cu, with one Cu vacancy, at the interface: in this narrow cell it can travel through its periodic image, by a closed row of displaced atoms or by leaving a part of itself behind, which is no lone defect's route. Such forms, and the hops whose proposed paths do so, were set aside. ", "r²SCAN": 0.64, "PBEsol": 0.35, "RPBE": 0.54}, {"member": "coincidence interface of Cu(111) with Ta-terminated WC-type TaN(0001)", "note": "For Se in place of Cu, with one Cu vacancy, at the interface: in this narrow cell it can travel through its periodic image, by a closed row of displaced atoms or by leaving a part of itself behind, which is no lone defect's route. Such forms, and the hops whose proposed paths do so, were set aside. ", "r²SCAN": -0.77, "PBEsol": -0.92, "RPBE": -0.64}, {"member": "coincidence interface of Cu(111) with Ti-terminated TiN(111)", "r²SCAN": -0.35, "PBEsol": -0.36, "RPBE": -0.22}, {"member": "coincidence interface of Cu(111) with bcc Ta(110)", "note": "For Se in place of Cu, with one Cu vacancy, at the interface: in this narrow cell it can travel through its periodic image, by a closed row of displaced atoms or by leaving a part of itself behind, which is no lone defect's route. Such forms, and the hops whose proposed paths do so, were set aside. ", "r²SCAN": 0.05, "PBEsol": -0.13, "RPBE": 0.01}, {"member": "coincidence interface of Cu(111) with β-Si3N4(0001)", "r²SCAN": 0.23, "PBEsol": 0.2, "RPBE": 0.13}], "agreement": {"margin": 0.05, "all methods": {"on_each_member's_sign": {"agree": 7, "disagree": 0, "too_close_to_tell": 1}, "on_each_pair's_order": {"agree": 24, "disagree": 1, "too_close_to_tell": 3}}, "PBEsol against r²SCAN": {"on_each_member's_sign": {"agree": 7, "disagree": 0, "too_close_to_tell": 1}, "on_each_pair's_order": {"agree": 25, "disagree": 0, "too_close_to_tell": 3}, "mean_difference": -0.0838, "mean_absolute_difference_as_percent_of_the_mean_size": 29.2, "mean_absolute_difference_in_changes_between_members_as_percent_of_their_mean_size": 27.2}, "RPBE against r²SCAN": {"on_each_member's_sign": {"agree": 7, "disagree": 0, "too_close_to_tell": 1}, "on_each_pair's_order": {"agree": 26, "disagree": 1, "too_close_to_tell": 1}, "mean_difference": -0.0425, "mean_absolute_difference_as_percent_of_the_mean_size": 29.5, "mean_absolute_difference_in_changes_between_members_as_percent_of_their_mean_size": 30.3}}}, {"quantity": "activation energy of that mover's dilute flux in the easiest direction less the perfect crystal's, in eV (with the segregation energy counted)", "methods_and_checks": ["r²SCAN forms and saddles in the DFT code, from a learned potential's search, with the other methods as single points on those structures, scaled to their own lattices. They're at 0 K, with one defect in a small periodic cell. Each activation energy counts from the lowest state in its own cell, so an interface that binds the mover can have a higher one than the crystal and still carry more. H, B, C, N and O were made to travel only as interstitials. Guests weren't tried inside the liner or cap. This sort missed its lab check, of activation energies along wires' interfaces. Differences between liners or caps were off by 0.39 eV, or 128% of their measured size. Real liners and caps are often amorphous, and ours are crystals."], "members": [{"member": "coincidence interface of Cu(111) with N-terminated TiN(111)", "note": "For Se in place of Cu, with one Cu vacancy, at the interface: at its highest point in either direction the two sides have sheared by 0.5 Å, which one defect couldn't do to a wide interface, so that barrier may depend on the cell's width.", "r²SCAN": -0.7, "PBEsol": -0.42, "RPBE": -1.09}, {"member": "coincidence interface of Cu(111) with N-terminated WC-type TaN(0001)", "r²SCAN": -0.31, "PBEsol": -0.33, "RPBE": -0.52}, {"member": "coincidence interface of Cu(111) with Ru(0001)", "note": "This cell has three times the area of our usual one for this interface, in which a defect can join its own image, so other movers' values in that one aren't strictly comparable.", "r²SCAN": -0.57, "PBEsol": -0.6, "RPBE": -0.53}, {"member": "coincidence interface of Cu(111) with Si-terminated 3C-SiC(111)", "note": "For Se in place of Cu, with one Cu vacancy, at the interface: in this narrow cell it can travel through its periodic image, by a closed row of displaced atoms or by leaving a part of itself behind, which is no lone defect's route. Such forms, and the hops whose proposed paths do so, were set aside. ", "r²SCAN": -0.54, "PBEsol": -0.62, "RPBE": -0.52}, {"member": "coincidence interface of Cu(111) with Ta-terminated WC-type TaN(0001)", "note": "For Se in place of Cu, with one Cu vacancy, at the interface: in this narrow cell it can travel through its periodic image, by a closed row of displaced atoms or by leaving a part of itself behind, which is no lone defect's route. Such forms, and the hops whose proposed paths do so, were set aside. ", "r²SCAN": -1.42, "PBEsol": -1.37, "RPBE": -1.3}, {"member": "coincidence interface of Cu(111) with Ti-terminated TiN(111)", "r²SCAN": -1.13, "PBEsol": -1.13, "RPBE": -1.0}, {"member": "coincidence interface of Cu(111) with bcc Ta(110)", "note": "For Se in place of Cu, with one Cu vacancy, at the interface: in this narrow cell it can travel through its periodic image, by a closed row of displaced atoms or by leaving a part of itself behind, which is no lone defect's route. Such forms, and the hops whose proposed paths do so, were set aside. ", "r²SCAN": -0.98, "PBEsol": -0.91, "RPBE": -0.89}, {"member": "coincidence interface of Cu(111) with β-Si3N4(0001)", "r²SCAN": -0.65, "PBEsol": -0.59, "RPBE": -0.6}], "agreement": {"margin": 0.05, "all methods": {"on_each_member's_sign": {"agree": 8, "disagree": 0}, "on_each_pair's_order": {"agree": 18, "disagree": 5, "too_close_to_tell": 5}}, "PBEsol against r²SCAN": {"on_each_member's_sign": {"agree": 8, "disagree": 0}, "on_each_pair's_order": {"agree": 22, "disagree": 2, "too_close_to_tell": 4}, "mean_difference": 0.0412, "mean_absolute_difference_as_percent_of_the_mean_size": 9.4, "mean_absolute_difference_in_changes_between_members_as_percent_of_their_mean_size": 27.6}, "RPBE against r²SCAN": {"on_each_member's_sign": {"agree": 8, "disagree": 0}, "on_each_pair's_order": {"agree": 22, "disagree": 2, "too_close_to_tell": 4}, "mean_difference": -0.0188, "mean_absolute_difference_as_percent_of_the_mean_size": 16.7, "mean_absolute_difference_in_changes_between_members_as_percent_of_their_mean_size": 45.9}}}]}